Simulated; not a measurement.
{"step": "CH2OH* → HCHO* + H*", "face": "NbSi₂(10-12)", "method": "r²SCAN+rVV10 single points in two plane-wave PAW programs, our DFT code and VASP 6.6.1 (at 600 eV, mostly on its GW or hard potentials, with real-space projectors and from a rough start in RPBE), on a saddle and the minima on its two sides, as rev-vdW-DF2 made them from a learned potential's path. They share the slab of 87 atoms, the k-mesh and the smearing. Both values are without spin, so that they can be compared. rev-vdW-DF2 found no moment at the saddle, though r²SCAN may have a lower, magnetic state. The minima needn't be the lowest states of the reactants and products, and a star marks what is adsorbed. This tests the programs, and says nothing of the functional's own error.", "bonded": {"before": "C to 1 Si; O to 1 Nb", "top": "C to 1 Si; O to 1 Nb; H to 1 Nb and 1 Si", "after": "C to 1 Si; O to 1 Nb; H to 1 Nb and 1 Si"}, "top_above_the_minimum_before_it_eV": {"our DFT code": 0.894, "VASP": 0.892, "difference": "0.002 eV, 0.2% of their mean size"}, "top_above_the_minimum_after_it_eV": {"our DFT code": 0.805, "VASP": 0.804, "difference": "0.001 eV, 0.1% of their mean size"}, "run_times": ["r²SCAN+rVV10 single point on a slab in our DFT code, with a search for lower electronic states, 3 runs (92 atoms): 117 to 225 s each on 16 vCPUs (AMD EPYC, Intel Xeon)."]}